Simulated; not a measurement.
{"formula": "BaAgB3S6", "space_group": "Cc", "property": "band gap", "method": {"name": "HSE06, without phonons or spin–orbit coupling, but for the values that name the coupling", "program": "dft", "known_error": "In our tests on 80 compounds of Cu or Ag, HSE06 missed the measured gap by 0.35 eV on average, and was usually too narrow."}, "notes": ["HSE06's band edges were sought on its k-mesh, at points where the ground state's bands lie at or near their edges, and where its own levels pointed to a narrower gap. So a place that symmetry doesn't fix is usually taken from those bands, and is only rough.", "Coordinates of k are in the reciprocal axes of the conventional cell."], "values": {"band_gap_eV": 3.32, "gap_type": "indirect", "valence_top_at": "near k = (0, 0.63, 0)", "conduction_bottom_at": "near k = (0.58, 0.32, −0.26)", "least_direct_gap_eV": 3.43, "least_direct_gap_at": "near k = (0.83, 0.33, −0.13)", "band_gap_with_spin_orbit_eV": 3.3}, "structure": {"cell": {"a": 15.335, "b": 8.971, "c": 8.278, "beta": 118.25}, "sites": [["Ag", "4a", 0, 0.1153, 0], ["Ba", "4a", 0.1608, 0.372, 0.4633], ["B", "4a", 0.2026, 0.0449, 0.8953], ["B", "4a", 0.3294, 0.3174, 0.9184], ["B", "4a", 0.4194, 0.0085, 0.9891], ["S", "4a", 0.0244, 0.3953, 0.0317], ["S", "4a", 0.089, 0.0365, 0.3587], ["S", "4a", 0.2093, 0.2479, 0.8814], ["S", "4a", 0.3029, 0.0832, 0.4341], ["S", "4a", 0.3263, 0.4912, 0.3588], ["S", "4a", 0.4422, 0.2083, 0.9982]], "relaxed_in": "r²SCAN", "starting_structure": "a guess, made by putting other elements into another crystal's structure, and relaxing or resizing it with learned potentials"}, "ground_state": {"method": "r²SCAN", "program": "dft", "energy_above_hull_meV_per_atom": 0, "band_gap_eV": 2.59, "magnetic_order": "none"}, "notes_on_the_results": {"notes": ["The gap with spin–orbit coupling is HSE06's, less the 0.02 eV that the coupling takes from the gap in r²SCAN on this structure."]}, "run_times": {"this_property": ["HSE06 single point with band energies (22 atoms, 3×3×3 k-mesh, bands at 8 k-points): 52 s on 32 vCPUs (AMD EPYC).", "r²SCAN+SOC single point with band energies (22 atoms, 24 k-points, with a search for the band edges over many further k-points): 2.6 min on 16 vCPUs (AMD EPYC).", "Together these used 70 vCPU-minutes.", "Of these, the runs added for a study of the band edges with spin–orbit coupling (methods run: r²SCAN+SOC) used 42 vCPU-minutes.", "A calculation may also rest on runs that weren't added for it."]}}